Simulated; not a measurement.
{"formula": "Ag4HgSi2S7", "space_group": "Cc", "property": "band gap", "method": {"name": "HSE06, without phonons or spin–orbit coupling, but for the values that name the coupling", "program": "dft", "known_error": "In our tests on 80 compounds of Cu or Ag, HSE06 missed the measured gap by 0.35 eV on average, and was usually too narrow."}, "notes": ["HSE06's band edges were sought on its k-mesh, at points where the ground state's bands lie at or near their edges, and where its own levels pointed to a narrower gap. So a place that symmetry doesn't fix is usually taken from those bands, and is only rough.", "The change that spin–orbit coupling makes to the gap is from HSE06 made self-consistent with it.", "Coordinates of k are in the reciprocal axes of the conventional cell."], "structure": {"cell": {"a": 17.298, "b": 6.697, "c": 10.551, "beta": 92.41}, "sites": [["Ag", "4a", 0, 0.0954, 0], ["Ag", "4a", 0.0646, 0.2739, 0.3649], ["Ag", "4a", 0.2174, 0.3046, 0.0668], ["Ag", "4a", 0.2758, 0.1708, 0.4532], ["Hg", "4a", 0.4316, 0.1592, 0.1908], ["Si", "4a", 0.1395, 0.1824, 0.7101], ["Si", "4a", 0.3482, 0.3282, 0.7813], ["S", "4a", 0.0545, 0.3259, 0.8217], ["S", "4a", 0.1091, 0.1144, 0.1686], ["S", "4a", 0.1616, 0.3414, 0.5456], ["S", "4a", 0.2436, 0.1739, 0.8443], ["S", "4a", 0.316, 0.3674, 0.2509], ["S", "4a", 0.3888, 0.1913, 0.6142], ["S", "4a", 0.4277, 0.2799, 0.9348]], "relaxed_in": "r²SCAN", "starting_structure": "a guess, made by putting other elements into another crystal's structure, and relaxing or resizing it with learned potentials"}, "values": {"band_gap_eV": 2.03, "gap_type": "indirect", "valence_top_at": "near k = (0.08, 0.55, 0.02)", "conduction_bottom_at": "Γ", "least_direct_gap_eV": 2.32, "least_direct_gap_at": "Γ", "band_gap_with_spin_orbit_eV": 2.03, "least_direct_gap_with_spin_orbit_eV": 2.32}, "ground_state": {"method": "r²SCAN", "program": "dft", "energy_above_hull_meV_per_atom": 3, "band_gap_eV": 1.33, "band_gap_with_spin_orbit_eV": 1.33, "magnetic_order": "none"}, "run_times": {"this_property": ["HSE06 single point with band energies (28 atoms, 30 k-points, bands at 2 k-points): 74 s on 32 vCPUs (AMD EPYC).", "HSE06 single point with band energies (28 atoms, 9 k-points, bands at 1 k-point): 45 s on 16 vCPUs (AMD EPYC).", "HSE06+SOC single point with band energies (28 atoms, 9 k-points, bands at 1 k-point): 13 min on 8 vCPUs (AMD EPYC).", "Together these used 2.6 vCPU-hours."]}}